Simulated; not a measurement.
{"material": "F-43m InP(110) on I-42m Cu₂HgSiTe₄(001)", "family": "junctions of semiconductors and insulators", "design": {"substrate": "Cu2HgSiTe4", "film": "InP", "fit": 1}, "method": "One abrupt interface between two stoichiometric slabs in vacuum, at 0 K, with the film strained to the substrate. Indices are on the axes of each space group's standard setting. Each crystal was relaxed beforehand in r²SCAN+rVV10 in VASP. The learned potential PET-MAD ranked its faces and endings, and with D3 chose the arrangement, and but for magnetic metals and some other magnets set the film's thinning and inner displacements and each slab's far face, which DFT holds as they are. r²SCAN+rVV10 in our DFT code (PAW, 480 eV, dipole correction) relaxed up to 6 Å on each side of the interface, and the same atoms of each slab alone, for up to three pairs of endings. The values are those of the pair with the highest work of separation less the cost of its two cuts, which is the potential's less what the bare slabs gain in DFT. Band edges are those of the unstrained bulk crystals in HSE06, plus any spin–orbit shift from r²SCAN in VASP, lined up by the atoms' potentials in each slab's middle, and followed to the interface along any field there.", "check_against_measurements": {"summary": "The valence offsets were compared with published measurements on 103 pairs, whatever face was measured, and the conduction offsets on 40, many of them derived from measured gaps. They were 0.91 and 0.93 eV off (root mean square). Half of the valence offsets were within 0.38 eV, but 19 missed by over 1 eV, and the worst by 3.9 eV. Sorted afterwards, those with a face that is said to be made neutral by a partly filled plane, or with a warning of a field, did no better than predicting no change, and those with a gap of over 6 eV were about 1.2 eV off. The work and the dipole are unchecked. About a fifth of the library was added after this comparison: most of its magnets, ordered alloys and semimetals, every crystal of over 24 atoms, and those with Pr, Nd or a noble gas.", "properties": {"valence offset": {"bar": "missed, with a mean error in a change of 0.92 eV, against a bar of 0.35 and 1.76 for predicting no change", "least_change_taken_as_resolved": "0.95 eV"}, "conduction offset": {"bar": "missed, with a mean error in a change of 0.70 eV, against a bar of 0.35 and 1.42 for predicting no change", "least_change_taken_as_resolved": "0.95 eV"}}}, "warnings": ["Spin–orbit coupling may close or invert Cu₂HgSiTe₄'s gap, which these edges don't allow for, so they may be out by a few tenths of an eV.", "Nothing tests how far the two crystals would react in time, or whether this interface could be grown. Other faces, endings or oxygen contents can give very different values."], "caution": "Some of these results are doubtful; see the notes after them.", "substrate": {"formula": "Cu2HgSiTe4", "space_group": "I-42m", "lattice_lengths_A": [6.121, 6.121, 11.793], "face": "(001)", "cells_in_the_ending": 1, "outer_planes_before_relaxing": "Cu, Te₂ at 1.4 Å, HgSi at 2.9 Å (the cut goes through a plane of Cu₂, and leaves it partly filled, with Cu)", "on_the_relaxed_bare_face": "each element's outermost atom lies at a depth of 0.0 Å for Cu, 0.0 Å for Te, 1.6 Å for Hg and 1.7 Å for Si", "hse06_gap_eV": 0.69, "r2scan_rvv10_gap_without_spin_orbit_coupling_eV": 0.3, "spin_orbit_coupling_included": true, "bare_ionisation_energy_eV": 4.79, "bare_electron_affinity_eV": 4.1}, "film": {"formula": "InP", "space_group": "F-43m", "lattice_lengths_A": [5.886, 5.886, 5.886], "face": "(110)", "cells_in_the_ending": 1, "outer_planes_before_relaxing": "InP, InP at 2.1 Å", "on_the_relaxed_bare_face": "each element's outermost atom lies at a depth of 0.0 Å for P and 0.7 Å for In", "note": "The lattice lengths are the unstrained crystal's, and the bare levels the strained film's.", "hse06_gap_eV": 1.38, "r2scan_rvv10_gap_without_spin_orbit_coupling_eV": 1.06, "spin_orbit_coupling_included": true, "bare_ionisation_energy_eV": 5.65, "bare_electron_affinity_eV": 4.27}, "fit": "3 cells of InP(110) on 2 of Cu₂HgSiTe₄(001), with [001] along [100], in 74.9 Å² and 130 atoms; the film is strained by +4.0% and −1.9% in the plane and −1.2% along its normal", "values": {"valence_offset_eV": -0.83, "conduction_offset_eV": -0.14, "work_of_separation_J_per_m2": 0.55, "shortest_distance_across_A": 2.2, "interface_dipole_eV": 0.04, "alignment": "between types I and II, as the two conduction edges are nearly level"}, "standard_errors": {}, "definitions": {"valence_offset_eV": "The film's valence edge less the substrate's.", "conduction_offset_eV": "The film's conduction edge less the substrate's.", "work_of_separation_J_per_m2": "The energy to part the interface into two relaxed slabs, with the film still strained.", "shortest_distance_across_A": "The shortest distance between an atom of the substrate and one of the film.", "interface_dipole_eV": "How far joining raises the film's levels against the substrate's, from where a common vacuum level puts them."}, "search": ["the learned potential PET-MAD, with D3's dispersion, relaxed 32 placings, and has a work of separation of 0.54 J/m² for this one", "Cu₂HgSiTe₄ ends, before relaxing and in one cell of its face, in Cu, Te₂ at 1.4 Å, HgSi at 2.9 Å (the cut goes through a plane of Cu₂, and leaves it partly filled, with Cu)", "InP ends, before relaxing and in one cell of its face, in InP, InP at 2.1 Å"], "other_endings": [], "bonding": "shortest distance across 2.20 Å (P–Cu, the film's atom first); contacts within 1.17 times their covalent radii and 0.7 Å of both atoms' shortest: P–Cu 2.7 per nm² at 2.20–2.25 Å", "structure": {"cell_A": [[6.121, 0.0, 0.0], [0.0, 12.243, 0.0], [0.0, 0.0, 57.6]], "symbols": "Cu Te Te Hg Si Te Te Cu Cu Te Te Hg Si Te Te Cu Cu Te Te Hg Si Te Te Cu Cu Te Te Hg Si Te Te Cu Cu Te Te Hg Si Te Te Cu Cu Te Te Hg Si Te Te Cu Cu Te Te Hg Si Te Te Cu Cu Te Te Hg Si Te Te Cu In P In P In P In P In P In P In P In P In P In P In P In P In P In P In P In P In P In P In P In P In P In P In P In P In P In P In P In P In P In P In P In P In P", "substrate_atoms": 64, "positions_from_the_learned_potential_A": [[3.06, 0.05, 6.54], [1.2, 4.62, 6.56], [4.97, 1.53, 6.56], [3.05, 3.05, 8.06], [6.12, 12.24, 8.23], [4.69, 4.71, 9.78], [1.43, 1.41, 9.79], [6.12, 3.06, 11.13], [3.06, 6.12, 11.13], [4.46, 1.66, 12.48], [1.66, 4.46, 12.48], [0.0, 0.0, 14.08], [3.06, 3.06, 14.08], [1.66, 1.66, 15.68], [4.46, 4.46, 15.68], [3.06, 0.0, 17.03], [0.0, 3.06, 17.03], [1.4, 4.72, 18.38], [4.72, 1.4, 18.38], [3.06, 3.06, 19.98], [0.0, 0.0, 19.98], [4.72, 4.72, 21.58], [1.4, 1.4, 21.58], [6.12, 3.06, 22.93], [3.06, 6.12, 22.93], [4.51, 1.62, 24.28], [1.62, 4.48, 24.23], [6.03, 12.17, 26.06], [3.05, 3.07, 25.77], [1.76, 1.66, 27.4], [4.16, 4.51, 27.5], [0.21, 3.5, 28.19], [3.06, 6.17, 6.54], [1.2, 10.75, 6.56], [4.97, 7.65, 6.56], [3.05, 9.17, 8.06], [6.12, 6.12, 8.23], [4.69, 10.83, 9.78], [1.43, 7.53, 9.79], [6.12, 9.18, 11.13], [3.06, 12.24, 11.13], [4.46, 7.78, 12.48], [1.66, 10.58, 12.48], [0.0, 6.12, 14.08], [3.06, 9.18, 14.08], [1.66, 7.78, 15.68], [4.46, 10.58, 15.68], [3.06, 6.12, 17.03], [0.0, 9.18, 17.03], [1.4, 10.84, 18.38], [4.72, 7.52, 18.38], [3.06, 9.18, 19.98], [0.0, 6.12, 19.98], [4.72, 10.84, 21.58], [1.4, 7.52, 21.58], [6.12, 9.18, 22.93], [3.06, 12.24, 22.93], [4.52, 7.75, 24.29], [1.63, 10.6, 24.32], [6.05, 5.95, 26.01], [3.08, 9.15, 25.84], [1.76, 7.63, 27.39], [4.21, 10.6, 27.6], [5.99, 9.03, 28.34], [1.7, 10.55, 50.39], [0.43, 0.34, 51.06], [5.17, 0.34, 48.89], [3.64, 10.55, 48.79], [2.1, 10.55, 46.72], [0.55, 0.34, 46.78], [5.18, 0.34, 44.7], [3.64, 10.54, 44.7], [2.12, 10.54, 42.65], [0.58, 0.34, 42.65], [5.18, 0.34, 40.59], [3.64, 10.54, 40.59], [2.12, 10.54, 38.54], [0.58, 0.34, 38.54], [5.18, 0.34, 36.48], [3.64, 10.54, 36.48], [2.09, 10.56, 34.48], [0.58, 0.36, 34.43], [5.21, 0.33, 32.35], [3.63, 10.58, 32.42], [1.83, 10.61, 30.68], [0.39, 0.32, 30.16], [1.7, 2.39, 50.39], [0.43, 4.43, 51.06], [5.17, 4.43, 48.89], [3.64, 2.38, 48.79], [2.1, 2.39, 46.72], [0.55, 4.43, 46.78], [5.18, 4.42, 44.7], [3.64, 2.38, 44.7], [2.12, 2.38, 42.65], [0.58, 4.42, 42.65], [5.18, 4.42, 40.59], [3.64, 2.38, 40.59], [2.12, 2.38, 38.54], [0.58, 4.42, 38.54], [5.18, 4.42, 36.48], [3.64, 2.38, 36.48], [2.14, 2.4, 34.42], [0.56, 4.41, 34.39], [5.21, 4.43, 32.27], [3.7, 2.37, 32.35], [1.86, 2.3, 30.61], [0.61, 4.44, 30.2], [1.7, 6.47, 50.39], [0.43, 8.51, 51.06], [5.17, 8.51, 48.89], [3.64, 6.47, 48.79], [2.1, 6.47, 46.72], [0.55, 8.51, 46.78], [5.18, 8.5, 44.7], [3.64, 6.46, 44.7], [2.12, 6.46, 42.65], [0.58, 8.5, 42.65], [5.18, 8.5, 40.59], [3.64, 6.46, 40.59], [2.12, 6.46, 38.54], [0.58, 8.5, 38.54], [5.18, 8.5, 36.48], [3.64, 6.46, 36.48], [2.11, 6.44, 34.44], [0.59, 8.5, 34.46], [5.12, 8.53, 32.47], [3.66, 6.46, 32.37], [1.96, 6.54, 30.51], [0.45, 8.54, 30.42]], "relaxed_positions_A": [[3.06, 0.05, 6.54], [1.2, 4.62, 6.56], [4.97, 1.53, 6.56], [3.05, 3.05, 8.06], [6.12, 12.24, 8.23], [4.69, 4.71, 9.78], [1.43, 1.41, 9.79], [6.12, 3.06, 11.13], [3.06, 6.12, 11.13], [4.46, 1.66, 12.48], [1.66, 4.46, 12.48], [0.0, 0.0, 14.08], [3.06, 3.06, 14.08], [1.66, 1.66, 15.68], [4.46, 4.46, 15.68], [3.06, 0.0, 17.03], [0.0, 3.06, 17.03], [1.4, 4.72, 18.38], [4.72, 1.4, 18.38], [3.06, 3.06, 19.98], [0.0, 0.0, 19.98], [4.72, 4.72, 21.58], [1.4, 1.4, 21.58], [6.12, 3.06, 22.93], [3.06, 6.12, 22.93], [4.5, 1.64, 24.28], [1.63, 4.48, 24.22], [6.01, 12.15, 26.02], [3.03, 3.07, 25.78], [1.72, 1.66, 27.41], [4.17, 4.52, 27.5], [0.19, 3.5, 28.22], [3.06, 6.17, 6.54], [1.2, 10.75, 6.56], [4.97, 7.65, 6.56], [3.05, 9.17, 8.06], [6.12, 6.12, 8.23], [4.69, 10.83, 9.78], [1.43, 7.53, 9.79], [6.12, 9.18, 11.13], [3.06, 12.24, 11.13], [4.46, 7.78, 12.48], [1.66, 10.58, 12.48], [0.0, 6.12, 14.08], [3.06, 9.18, 14.08], [1.66, 7.78, 15.68], [4.46, 10.58, 15.68], [3.06, 6.12, 17.03], [0.0, 9.18, 17.03], [1.4, 10.84, 18.38], [4.72, 7.52, 18.38], [3.06, 9.18, 19.98], [0.0, 6.12, 19.98], [4.72, 10.84, 21.58], [1.4, 7.52, 21.58], [6.12, 9.18, 22.93], [3.06, 12.24, 22.93], [4.51, 7.76, 24.28], [1.62, 10.59, 24.31], [6.02, 5.94, 25.94], [3.07, 9.15, 25.84], [1.71, 7.64, 27.36], [4.21, 10.6, 27.61], [5.96, 9.02, 28.35], [1.72, 10.55, 50.42], [0.45, 0.35, 51.09], [5.19, 0.35, 48.92], [3.66, 10.55, 48.82], [2.12, 10.55, 46.75], [0.57, 0.35, 46.81], [5.2, 0.34, 44.73], [3.66, 10.55, 44.73], [2.14, 10.55, 42.68], [0.6, 0.34, 42.67], [5.2, 0.34, 40.62], [3.66, 10.55, 40.62], [2.14, 10.55, 38.56], [0.6, 0.34, 38.56], [5.2, 0.34, 36.51], [3.66, 10.55, 36.51], [2.11, 10.56, 34.49], [0.6, 0.37, 34.46], [5.24, 0.32, 32.37], [3.64, 10.57, 32.44], [1.84, 10.61, 30.69], [0.39, 0.32, 30.17], [1.72, 2.39, 50.42], [0.45, 4.43, 51.09], [5.19, 4.43, 48.92], [3.66, 2.39, 48.82], [2.12, 2.39, 46.75], [0.57, 4.43, 46.81], [5.2, 4.42, 44.73], [3.66, 2.38, 44.73], [2.14, 2.38, 42.68], [0.6, 4.43, 42.67], [5.2, 4.42, 40.62], [3.66, 2.38, 40.62], [2.14, 2.38, 38.56], [0.6, 4.43, 38.56], [5.2, 4.42, 36.51], [3.66, 2.38, 36.51], [2.16, 2.4, 34.44], [0.57, 4.41, 34.41], [5.24, 4.44, 32.27], [3.72, 2.37, 32.37], [1.88, 2.29, 30.64], [0.64, 4.43, 30.21], [1.72, 6.47, 50.42], [0.45, 8.51, 51.09], [5.19, 8.51, 48.92], [3.66, 6.47, 48.82], [2.12, 6.47, 46.75], [0.57, 8.51, 46.81], [5.2, 8.51, 44.73], [3.66, 6.47, 44.73], [2.14, 6.47, 42.68], [0.6, 8.51, 42.67], [5.2, 8.51, 40.62], [3.66, 6.47, 40.62], [2.14, 6.47, 38.56], [0.6, 8.51, 38.56], [5.2, 8.51, 36.51], [3.66, 6.47, 36.51], [2.13, 6.44, 34.45], [0.61, 8.5, 34.49], [5.14, 8.53, 32.49], [3.68, 6.46, 32.38], [1.96, 6.55, 30.51], [0.44, 8.54, 30.42]], "largest_force_eV_per_A": 0.027}, "notes_on_the_results": {"known_limit": "Our DFT code often warns that a k-mesh, which is shifted off Γ, lacks the crystal's symmetry. For 107 bulk crystals with that warning, the HSE06 gaps were within 0.1 eV of VASP's. Its effect on the slabs is untested. ", "warnings": ["Cu₂HgSiTe₄'s bare levels, and so the dipole, are those of its partly filled plane, and may be far from a real surface's. So may the line-up, where the crystals hardly bond.", "Alone, the slab of Cu₂HgSiTe₄ has rearranged, moving an atom of Cu by 1.3 Å. Its bare levels are that slab's, and the work is measured against it."]}, "run_times": ["structure search with the learned potential PET-MAD and D3 (130 atoms): 271 s on 16 vCPUs (AMD EPYC).", "r²SCAN+rVV10 potentials and edges of a bulk crystal in our DFT code, 2 runs (2 to 8 atoms): 10 to 13 s each on 16 vCPUs (AMD EPYC, Intel Xeon).", "HSE06 band edges of a bulk crystal in our DFT code, 2 runs (2 to 8 atoms): 19 to 24 s each on 16 vCPUs (AMD EPYC, Intel Xeon).", "r²SCAN+rVV10 relaxation of a slab in our DFT code, 3 runs (64 to 130 atoms): 83 to 468 s each on 16 vCPUs (AMD EPYC, Intel Xeon).", "r²SCAN+rVV10 single point of a slab in our DFT code, 3 runs (64 to 130 atoms): 37 to 852 s each on 16 vCPUs (AMD EPYC, Intel Xeon)."]}